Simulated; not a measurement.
{"formula": "Ba5AlAt5", "space_group": "C2/m", "property": "Bader charges", "method": {"name": "r²SCAN+rVV10, with Bader's analysis of the density", "program": "our DFT code", "known_error": "In our tests on over 100 crystals, our DFT code's and VASP's mean charges of an element differed by 0.01 e in the median, and by about 0.3 e at most, in perchlorates, where our DFT code's match a calculation with all the electrons."}, "notes": ["A Bader charge is not an oxidation state: in a salt it's usually smaller, and in an alloy it also counts how the atoms share the space.", "Our own script averages the atoms' charges, and gives any maximum of the density on a bond between two like atoms of a non-metal or metalloid to those atoms.", "Electrons between the atoms, as in an electride, count as an atom's unless the density has a maximum there.", "The values leave out spin–orbit coupling.", "The remaining notes are on the crystal's structure and ground state.", "Nearly all the compounds of At from which the hull is built are copies of like elements' compounds, so a missing competing phase is likelier than usual.", "Spin–orbit coupling, left out unless a result names it, is strong in At. In our r²SCAN tests it raised four astatides' formation energies by 0.2 eV per At atom, lowered KAtF₄'s by as much, and narrowed the astatides' gaps by up to 0.9 eV."], "caution": "The crystal's structure or ground state is in some doubt; see the notes after the results.", "structure": {"cell": {"a": 16.116, "b": 7.112, "c": 10.21, "beta": 109.22}, "sites": [["Ba", "2a", 0, 0, 0], ["Ba", "4i", 0.3456, 0, 0.1522], ["Ba", "4i", 0.3484, 0, 0.6888], ["Al", "2b", 0, 0.5, 0], ["At", "2d", 0, 0.5, 0.5], ["At", "4i", 0.1629, 0, 0.8165], ["At", "4i", 0.1811, 0, 0.3407]], "relaxed_in": "r²SCAN+rVV10", "starting_structure": "a guess, made by putting other elements into another crystal's structure, with its cell estimated from like compounds, by learned potentials and a fit to DFT's volumes"}, "values": {"mean_charges_e": {"Ba": 1.26, "Al": -2.17, "At": -0.82}, "mean_basin_volumes_Å3": {"Ba": 32.9, "Al": 64.0, "At": 62.7}}, "ground_state": {"method": "r²SCAN+rVV10", "program": "our DFT code", "energy_above_hull_meV_per_atom": 26, "magnetic_order": "none"}, "notes_on_the_results": {"notes": ["The remaining notes are on the crystal's structure and ground state.", "The ground state's bands, in r²SCAN+rVV10, touch or overlap only slightly, and that functional can close a real gap."]}, "run_times": {"this_property": ["Our DFT code, r²SCAN+rVV10 single point with Bader charges (11 atoms, 200 k-points): 55 s on 16 vCPUs (Intel Xeon)."]}}